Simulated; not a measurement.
{"formula": "Ti2Mn2Sn", "space_group": "Cmmm", "property": "magnetic ground state among collinear orders", "method": {"name": "r²SCAN", "program": "dft", "known_error": "On metals of V to Ni other than oxides and halides in our tests, it told rightly whether a magnet has a net moment or is an antiferromagnet in 82 of 96, made strong magnets' net moments 14% too large on average, and gave moments to 13 of 22 that have no magnetic order. Its competing phases and elements may have used any of our builds. Put on one zero, their energies agreed within 0.13 meV per atom in nine of ten, but about one magnetic run in fifty ended in another state."}, "notes": ["The moments are spins alone, and a site's is that within a sphere whose radius is about 0.4 of its atom's shortest bond.", "The values with spin–orbit coupling rest on a further run, with no atom moved and the spins started along c. All the others leave it out.", "Moments that are too large can reverse the polarisation's sign, as they do in iron.", "In our tests r²SCAN made most magnetic metals' net moments too large, a few by over half. A weak moment can be several times too large, and even a large one may not be real.", "r²SCAN's large moments on Mn made several metals' volumes over 5% too large in our tests."], "caution": "Some of these results are doubtful; see the notes after them.", "values": {"magnetic_order": "ferrimagnetic", "kind_of_order_is_decided_in_this_method": true, "net_moment_μB_per_formula_unit": 4.09, "magnetisation_T": 0.55, "site_moments_μB": {"Ti": -0.97, "Mn": 3.21}, "spin_polarisation_at_fermi_level_percent": -39, "with_spin_orbit": {"sizes_of_spin_moments_μB": {"Ti": 0.97, "Mn": 3.21}, "net_spin_moment_μB_per_formula_unit": 4.1}, "without_it_on_the_same_k_points": {"sizes_of_spin_moments_μB": {"Ti": 0.97, "Mn": 3.22}, "net_spin_moment_μB_per_formula_unit": 4.11}, "list_of_orders": [{"order": "parallel spins on Mn with Ti opposed", "energy_meV_per_magnetic_atom": 0}, {"order": "spins opposed in none of the Mn–Mn pairs at 2.52 Å, none at 3.13 Å and all at 5.30 Å", "energy_meV_per_magnetic_atom": 30}, {"order": "spins opposed in none of the Mn–Mn pairs at 2.52 Å, half at 3.13 Å and none at 5.30 Å", "energy_meV_per_magnetic_atom": 110}, {"order": "spins opposed in half of the Mn–Mn pairs at 2.52 Å, all at 3.13 Å and none at 5.30 Å", "energy_meV_per_magnetic_atom": 142}, {"order": "spins opposed in all of the Mn–Mn pairs at 2.52 Å, none at 3.13 Å and none at 5.30 Å", "energy_meV_per_magnetic_atom": 166}]}, "structure": {"cell": {"a": 4.047, "b": 13.606, "c": 3.134}, "sites": [["Ti", "4i", 0, 0.1366, 0], ["Mn", "4j", 0, 0.3051, 0.5], ["Sn", "2c", 0.5, 0, 0.5]], "relaxed_in": "r²SCAN", "starting_structure": "a guess, made by putting other elements into a known structure and scaling its cell"}, "ground_state": {"method": "r²SCAN", "program": "dft", "energy_above_hull_meV_per_atom": 166}, "notes_on_the_results": {"notes": ["By their coarse meshes of k-points, the list's energies can be several meV off.", "The polarisation is averaged over about 0.1 eV, and is negative since it favours the minority spin.", "The search of magnetic orders also led to another form, with space group Cmmm and 17.34 Å³ per atom, which is 30 meV per atom lower, and which the energy above the hull doesn't count. That form is ferrimagnetic, with moments of up to 3.63 μB within atomic spheres.", "This is the lowest state, but for one that is told of below, found from 19 collinear starts. The list's distances and energies, per Mn, are from rougher runs with fewer k-points, on the structure relaxed from parallel spins. With the two compared states relaxed and with the full k-points, the best other state whose large spins aren't parallel lies 11.6 meV per Mn higher. The list leaves out further states, from +158 up.", "The best other state, which lay at +30 meV per Mn in the rougher runs, has relaxed into a structure that differs from the ground state's by a strain of up to 5.4% and shifts of up to 0.04 Å. A start with parallel spins that is relaxed from there ends in another form, 30 meV per atom below the one whose results are given here. So the difference between the orders holds a change of structure, and isn't only a coupling of the spins."]}}